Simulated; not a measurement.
{"material": "amorphous Si₆₇La₂₅Ta₈ oxide", "family": "silicate, aluminate and oxynitride glasses", "design": {"Al": 0, "Mg": 0, "Sr": 0, "La": 25, "Y": 0, "Sc": 0, "Ta": 8, "Ti": 0, "nitrogen": 0}, "nominal_atomic_percent": {"Si": 22.98, "La": 8.58, "Ta": 2.74, "O": 65.69}, "method": "One small cell of this glass, which a learned potential quenched from the melt. r²SCAN in the DFT code relaxed the atoms without spin, in a cell whose volume the potential had set, and HSE06 was run on the result. A gap lies between a cell's highest filled and lowest empty levels at Γ, so tail and defect states count. The formation energy is from the elements' crystals and O₂ and N₂ molecules, with no correction. The quench is many orders of magnitude faster than any real melt's, and the glass has no hydrogen or pores, so a deposited film may be denser or lighter. This composition may crystallise or unmix when it is really melted.", "check_against_measurements": "None of these values has been checked against measurements.", "atoms_in_the_cell": {"La": 8, "O": 53, "Si": 18, "Ta": 2}, "shows_crystalline_order": false, "formation_energy_ev_per_atom": -3.142, "r2scan_gap_ev": 4.595, "hse06_gap_ev": 5.741, "relaxation": {"converged": true, "steps": 10, "energy_change_ev": -0.19, "largest_force_left_ev_per_angstrom": 0.027}, "structure_from_the_learned_potential": {"cubic_cell_side_angstrom": 10.71, "positions_angstrom": {"La": [[10.274, 7.467, 7.726], [6.615, 7.877, 7.346], [0.515, 6.334, 0.953], [1.108, 4.309, 5.996], [3.548, 6.31, 8.197], [0.356, 0.51, 4.488], [1.991, 2.992, 1.695], [9.085, 8.279, 4.096]], "O": [[1.834, 8.177, 8.691], [7.329, 9.126, 5.364], [2.491, 6.088, 2.073], [4.921, 1.728, 8.206], [5.75, 5.52, 0.279], [5.717, 5.513, 7.617], [8.974, 10.629, 3.317], [6.583, 1.038, 2.293], [4.081, 3.373, 1.17], [7.167, 1.059, 4.803], [2.628, 4.09, 8.016], [8.754, 9.821, 10.608], [4.468, 7.741, 6.413], [4.736, 7.558, 1.509], [4.197, 10.563, 1.528], [9.12, 4.23, 6.17], [5.381, 10.071, 3.895], [10.639, 9.264, 5.352], [7.962, 6.573, 5.536], [10.507, 4.184, 1.914], [6.123, 2.478, 10.489], [1.919, 2.585, 4.274], [2.666, 6.064, 5.864], [5.121, 7.603, 9.508], [0.69, 2.56, 8.999], [3.429, 1.211, 6.008], [8.674, 5.048, 3.545], [5.884, 3.971, 3.032], [6.983, 0.418, 9.1], [2.354, 10.274, 10.392], [1.591, 4.53, 10.508], [9.763, 7.419, 10.066], [7.894, 3.972, 1.245], [8.521, 9.155, 8.103], [9.475, 7.926, 1.792], [5.579, 10.521, 6.554], [3.522, 10.186, 8.05], [4.155, 3.609, 5.075], [1.683, 0.542, 2.11], [0.989, 10.65, 8.213], [7.245, 2.998, 8.226], [6.653, 4.104, 5.534], [8.839, 2.437, 3.148], [3.419, 7.825, 3.882], [2.312, 8.635, 1.683], [7.2, 7.754, 0.45], [4.181, 1.594, 3.434], [5.022, 5.966, 4.499], [8.258, 6.087, 8.091], [0.21, 1.792, 6.502], [0.429, 5.233, 8.236], [9.432, 0.92, 8.684], [10.486, 6.148, 5.159]], "Si": [[8.45, 10.426, 9.109], [8.761, 8.243, 0.355], [9.017, 5.43, 5.084], [6.331, 1.901, 9.013], [1.322, 4.073, 8.988], [3.449, 2.217, 4.725], [6.374, 10.376, 5.159], [2.18, 9.76, 8.863], [5.695, 7.159, 0.24], [7.896, 1.116, 3.318], [3.862, 6.92, 5.156], [3.309, 7.46, 2.303], [5.099, 0.449, 2.726], [8.982, 3.907, 2.415], [4.328, 0.588, 7.237], [2.598, 10.203, 1.278], [0.151, 1.329, 8.05], [5.471, 4.428, 4.515]], "Ta": [[5.898, 3.838, 1.098], [7.365, 4.616, 7.269]]}}, "structure_relaxed_by_dft": {"cubic_cell_side_angstrom": 10.71, "positions_angstrom": {"La": [[10.26, 7.442, 7.761], [6.603, 7.849, 7.391], [0.446, 6.269, 0.983], [1.106, 4.297, 5.954], [3.523, 6.274, 8.175], [0.29, 0.526, 4.503], [1.984, 2.93, 1.627], [9.019, 8.279, 4.084]], "O": [[1.858, 8.19, 8.669], [7.281, 9.096, 5.401], [2.472, 6.125, 2.027], [4.929, 1.758, 8.177], [5.78, 5.509, 0.285], [5.728, 5.471, 7.567], [8.924, 10.602, 3.283], [6.578, 1.101, 2.3], [4.072, 3.439, 1.239], [7.163, 1.034, 4.817], [2.575, 4.036, 7.948], [8.763, 9.838, 10.619], [4.442, 7.744, 6.422], [4.761, 7.549, 1.508], [4.238, 10.576, 1.498], [9.16, 4.237, 6.195], [5.409, 10.064, 3.861], [10.606, 9.3, 5.285], [7.963, 6.548, 5.619], [10.524, 4.114, 1.991], [6.061, 2.497, 10.481], [1.926, 2.604, 4.239], [2.68, 6.042, 5.842], [5.112, 7.563, 9.506], [0.67, 2.555, 9.04], [3.4, 1.249, 5.994], [8.703, 5.064, 3.566], [5.92, 4.011, 3.038], [6.97, 0.419, 9.107], [2.374, 10.289, 10.369], [1.625, 4.533, 10.474], [9.795, 7.434, 10.08], [7.91, 3.926, 1.287], [8.519, 9.153, 8.128], [9.466, 7.922, 1.788], [5.547, 10.539, 6.533], [3.502, 10.224, 8.024], [4.18, 3.605, 5.055], [1.709, 0.559, 2.052], [0.966, 10.647, 8.219], [7.273, 3.008, 8.274], [6.699, 4.059, 5.531], [8.85, 2.426, 3.238], [3.436, 7.804, 3.872], [2.363, 8.668, 1.682], [7.22, 7.75, 0.396], [4.17, 1.576, 3.419], [5.065, 5.972, 4.548], [8.235, 6.064, 8.136], [0.219, 1.819, 6.529], [0.443, 5.254, 8.224], [9.407, 0.939, 8.674], [10.482, 6.185, 5.145]], "Si": [[8.446, 10.43, 9.119], [8.78, 8.258, 0.352], [9.03, 5.437, 5.12], [6.326, 1.909, 9.016], [1.31, 4.067, 8.966], [3.445, 2.233, 4.696], [6.363, 10.36, 5.158], [2.177, 9.769, 8.843], [5.711, 7.158, 0.232], [7.883, 1.116, 3.34], [3.877, 6.912, 5.157], [3.322, 7.463, 2.285], [5.111, 0.459, 2.714], [8.982, 3.882, 2.47], [4.311, 0.624, 7.209], [2.637, 10.218, 1.25], [0.141, 1.337, 8.066], [5.506, 4.424, 4.538]], "Ta": [[5.894, 3.845, 1.116], [7.372, 4.616, 7.284]]}}, "run_times": ["a learned potential's quench at 7 K/ps in LAMMPS, 4 melts to a run, 4 runs (397 to 402 atoms): 3,836 to 3,899 s each on 4 vCPUs (AMD EPYC).", "a learned potential's quench of 6 small cells in LAMMPS (76 atoms): 138 s on 4 vCPUs (AMD EPYC).", "r²SCAN relaxation, 6 runs (76 to 82 atoms): 37 to 124 s each on 16 vCPUs (AMD EPYC, Intel Xeon).", "r²SCAN single point, 6 runs (76 to 82 atoms): 6 to 10 s each on 16 vCPUs (AMD EPYC, Intel Xeon).", "HSE06 single point, 6 runs (76 to 82 atoms): 13 to 24 s each on 16 vCPUs (AMD EPYC, Intel Xeon)."]}